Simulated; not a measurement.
{"formula": "Ca2MgIn", "space_group": "Cmcm", "property": "Bader charges", "method": {"name": "r²SCAN, with Bader's analysis of the density", "program": "our DFT code", "known_error": "In our tests on over 100 crystals, our DFT code's and VASP's mean charges of an element differed by 0.01 e in the median, and by about 0.3 e at most, in perchlorates, where our DFT code's match a calculation with all the electrons."}, "notes": ["A Bader charge is not an oxidation state: in a salt it's usually smaller, and in an alloy it also counts how the atoms share the space.", "Our own script averages the atoms' charges, and gives any maximum of the density on a bond between two like atoms of a non-metal or metalloid to those atoms.", "Electrons between the atoms, as in an electride, count as an atom's unless the density has a maximum there."], "caution": "The crystal's structure or ground state is in some doubt; see the notes after the results.", "structure": {"cell": {"a": 9.735, "b": 8.263, "c": 5.973}, "sites": [["Ca", "8g", 0.182, 0.3538, 0.25], ["Mg", "4a", 0, 0, 0], ["In", "4c", 0, 0.6937, 0.25]], "relaxed_in": "r²SCAN", "starting_structure": "a guess, made by putting other elements into another crystal's structure, and relaxing or resizing it with learned potentials"}, "values": {"mean_charges_e": {"Ca": 1.27, "Mg": 0.5, "In": -3.05}, "mean_basin_volumes_Å3": {"Ca": 17.8, "Mg": 22.0, "In": 62.6}}, "ground_state": {"method": "r²SCAN", "program": "our DFT code", "energy_above_hull_meV_per_atom": 1, "magnetic_order": "none"}, "notes_on_the_results": {"notes": ["The remaining notes are on the crystal's structure and ground state.", "Learned potentials relaxed some other structures of this formula and put them higher, and DFT didn't calculate them, so one may still be lower."]}, "run_times": {"this_property": ["Our DFT code, r²SCAN single point with Bader charges (8 atoms, 360 k-points): 22 s on 4 vCPUs (Intel Xeon)."]}}